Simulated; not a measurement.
{"formula": "Mg3Rh2P2", "space_group": "Pbcm", "property": "Bader charges", "method": {"name": "r²SCAN, with Bader's analysis of the density", "program": "our DFT code", "known_error": "In our tests on over 100 crystals, our DFT code's and VASP's mean charges of an element differed by 0.01 e in the median, and by about 0.3 e at most, in perchlorates, where our DFT code's match a calculation with all the electrons."}, "notes": ["Sites are numbered by element in the order of the structure's list, and are given only where an element's atoms differ by 0.05 e or more.", "A Bader charge is not an oxidation state: in a salt it's usually smaller, and in an alloy it also counts how the atoms share the space.", "Our own script averages the atoms' charges, and gives any maximum of the density on a bond between two like atoms of a non-metal or metalloid to those atoms.", "Electrons between the atoms, as in an electride, count as an atom's unless the density has a maximum there."], "structure": {"cell": {"a": 5.231, "b": 7.356, "c": 11.834}, "sites": [["Mg", "4d", 0.1276, 0.237, 0.25], ["Mg", "8e", 0.3676, 0.6125, 0.6076], ["Rh", "8e", 0.152, 0.5243, 0.091], ["P", "4c", 0.0897, 0.25, 0], ["P", "4d", 0.3936, 0.6109, 0.25]], "relaxed_in": "r²SCAN", "starting_structure": "a guess, made by putting other elements into another crystal's structure, and relaxing or resizing it with learned potentials"}, "values": {"mean_charges_e": {"Mg": 1.61, "Rh": -1.25, "P": -1.17}, "charges_of_unlike_sites_e": {"P1": -0.61, "P2": -1.73}, "mean_basin_volumes_Å3": {"Mg": 6.1, "Rh": 24.4, "P": 23.4}}, "ground_state": {"method": "r²SCAN", "program": "our DFT code", "energy_above_hull_meV_per_atom": 20, "magnetic_order": "none"}, "run_times": {"this_property": ["Our DFT code, r²SCAN single point with Bader charges (28 atoms, 210 k-points): 36 s on 16 vCPUs (Intel Xeon)."]}}